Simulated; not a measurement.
{"material": "Cmce Ba₂PdF₆(100) on I4/mmm Ba₂SnO₄(001)", "family": "junctions of semiconductors and insulators", "design": {"substrate": "Ba2SnO4", "film": "Ba2PdF6", "fit": 1}, "method": "One abrupt interface between two stoichiometric slabs in vacuum, at 0 K, with the film strained to the substrate. Indices are on the axes of each space group's standard setting. Each crystal was relaxed beforehand in r²SCAN+rVV10 in VASP. The learned potential PET-MAD ranked its faces and endings, and with D3 chose the arrangement, and but for magnetic metals and some other magnets set the film's thinning and inner displacements and each slab's far face, which DFT holds as they are. r²SCAN+rVV10 in our DFT code (PAW, 480 eV, dipole correction) relaxed up to 6 Å on each side of the interface, and the same atoms of each slab alone, for up to three pairs of endings. The values are those of the pair with the highest work of separation less the cost of its two cuts, which is the potential's less what the bare slabs gain in DFT. Band edges are those of the unstrained bulk crystals in HSE06, plus any spin–orbit shift from r²SCAN in VASP, lined up by the atoms' potentials in each slab's middle, and followed to the interface along any field there.", "check_against_measurements": {"summary": "The valence offsets were compared with published measurements on 103 pairs, whatever face was measured, and the conduction offsets on 40, many of them derived from measured gaps. They were 0.91 and 0.93 eV off (root mean square). Half of the valence offsets were within 0.38 eV, but 19 missed by over 1 eV, and the worst by 3.9 eV. Sorted afterwards, those with a face that is said to be made neutral by a partly filled plane, or with a warning of a field, did no better than predicting no change, and those with a gap of over 6 eV were about 1.2 eV off. The work and the dipole are unchecked. About a fifth of the library was added after this comparison: most of its magnets, ordered alloys and semimetals, every crystal of over 24 atoms, and those with Pr, Nd or a noble gas.", "properties": {"valence offset": {"bar": "missed, with a mean error in a change of 0.92 eV, against a bar of 0.35 and 1.76 for predicting no change", "least_change_taken_as_resolved": "0.95 eV"}, "conduction offset": {"bar": "missed, with a mean error in a change of 0.70 eV, against a bar of 0.35 and 1.42 for predicting no change", "least_change_taken_as_resolved": "0.95 eV"}}}, "known_limit": "Our DFT code often warns that a k-mesh, which is shifted off Γ, lacks the crystal's symmetry. For 107 bulk crystals with that warning, the HSE06 gaps were within 0.1 eV of VASP's. Its effect on the slabs is untested.", "warnings": ["Nothing tests how far the two crystals would react in time, or whether this interface could be grown. Other faces, endings or oxygen contents can give very different values."], "caution": "Some of these results are doubtful; see the notes after them.", "substrate": {"formula": "Ba2SnO4", "space_group": "I4/mmm", "lattice_lengths_A": [4.144, 4.144, 13.277], "face": "(001)", "cells_in_the_ending": 1, "outer_planes_before_relaxing": "BaO, SnO₂ at 2.1 Å", "on_the_relaxed_bare_face": "each element's outermost atom lies at a depth of 0.0 Å for O, 0.1 Å for Ba and 2.0 Å for Sn", "hse06_gap_eV": 4.42, "r2scan_rvv10_gap_without_spin_orbit_coupling_eV": 3.47, "spin_orbit_coupling_included": true, "bare_ionisation_energy_eV": 4.86, "bare_electron_affinity_eV": 0.44}, "film": {"formula": "Ba2PdF6", "space_group": "Cmce", "lattice_lengths_A": [17.05, 6.141, 6.14], "face": "(100)", "cells_in_the_ending": 1, "outer_planes_before_relaxing": "F₂, Ba₂ at 1.5 Å, F₄ at 2.9 Å (the cut goes through a plane of F₄, and leaves it partly filled, with F₂)", "on_the_relaxed_bare_face": "each element's outermost atom lies at a depth of 0.0 Å for F, 0.9 Å for Ba and 3.8 Å for Pd", "note": "The lattice lengths are the unstrained crystal's, and the bare levels the strained film's.", "hse06_gap_eV": 4.02, "r2scan_rvv10_gap_without_spin_orbit_coupling_eV": 2.19, "spin_orbit_coupling_included": true, "bare_ionisation_energy_eV": 6.68, "bare_electron_affinity_eV": 2.65}, "fit": "1 cell of Ba₂PdF₆(100) on 2 of Ba₂SnO₄(001), with [010] along [1-10], in 34.3 Å² and 96 atoms; the film is strained by −4.5% and −4.6% in the plane and +5.2% along its normal", "values": {"valence_offset_eV": -0.28, "conduction_offset_eV": -0.68, "work_of_separation_J_per_m2": 1.02, "shortest_distance_across_A": 2.5, "interface_dipole_eV": 1.54, "alignment": "staggered (type II), with the lower conduction edge in Ba₂PdF₆ and the higher valence edge in Ba₂SnO₄"}, "standard_errors": {}, "definitions": {"valence_offset_eV": "The film's valence edge less the substrate's.", "conduction_offset_eV": "The film's conduction edge less the substrate's.", "work_of_separation_J_per_m2": "The energy to part the interface into two relaxed slabs, with the film still strained.", "shortest_distance_across_A": "The shortest distance between an atom of the substrate and one of the film.", "interface_dipole_eV": "How far joining raises the film's levels against the substrate's, from where a common vacuum level puts them."}, "search": ["the learned potential PET-MAD, with D3's dispersion, relaxed 32 placings, and has a work of separation of 1.06 J/m² for this one", "Ba₂SnO₄ ends, before relaxing and in one cell of its face, in BaO, SnO₂ at 2.1 Å", "Ba₂PdF₆ ends, before relaxing and in one cell of its face, in F₂, Ba₂ at 1.5 Å, F₄ at 2.9 Å (the cut goes through a plane of F₄, and leaves it partly filled, with F₂)"], "other_endings": [], "bonding": "shortest distance across 2.50 Å (F–Ba, the film's atom first); contacts within 1.17 times their covalent radii and 0.7 Å of both atoms' shortest: F–Ba 5.8 per nm² at 2.50 Å, Ba–O 5.8 per nm² at 2.95–2.96 Å", "structure": {"cell_A": [[4.144, 4.144, 0.0], [-4.144, 4.144, 0.0], [0.0, 0.0, 60.48]], "symbols": "O Ba Sn O O Ba O O Ba Sn O O Ba O O Ba Sn O O Ba O O Ba Sn O O Ba O O Ba Sn O O Ba O O Ba Sn O O Ba O F F Ba Ba F F F F Pd Pd F F F F Ba Ba F F F F Ba Ba F F F F Pd Pd F F F F Ba Ba F F F F Ba Ba F F F F Pd Pd F F F F Ba Ba F F", "substrate_atoms": 42, "positions_from_the_learned_potential_A": [[4.14, 4.15, 7.54], [-2.07, 6.22, 7.63], [4.14, 4.14, 9.57], [-2.07, 4.14, 9.58], [-0.0, 2.07, 9.58], [2.07, 2.07, 11.52], [-0.0, 0.0, 11.64], [2.07, 2.07, 14.14], [0.0, 0.0, 14.26], [2.07, 2.07, 16.21], [0.0, 2.07, 16.21], [-2.07, 4.14, 16.21], [4.14, 4.14, 18.16], [2.07, 2.07, 18.28], [0.02, 0.02, 20.78], [-2.08, 6.21, 20.9], [-0.0, 8.28, 22.86], [-2.07, 4.14, 22.85], [0.01, 2.07, 22.85], [-2.07, 6.21, 24.73], [4.1, 4.11, 24.93], [-0.0, 4.15, 7.54], [-2.07, 2.07, 7.63], [-0.0, 4.14, 9.57], [2.07, 4.14, 9.58], [-0.0, 6.22, 9.58], [2.07, 6.22, 11.52], [-0.0, 4.15, 11.64], [-2.07, 2.07, 14.14], [0.0, 4.14, 14.26], [-2.07, 2.07, 16.21], [0.0, 6.22, 16.21], [2.07, 4.14, 16.21], [-0.0, 4.14, 18.16], [-2.07, 2.07, 18.28], [-0.01, 4.12, 20.78], [-2.06, 2.07, 20.9], [0.01, 4.15, 22.86], [2.07, 4.13, 22.79], [0.01, 6.21, 22.79], [-2.07, 2.07, 24.73], [0.03, 4.19, 24.93], [0.12, 2.07, 52.93], [-0.03, 6.21, 52.94], [-0.0, 4.14, 51.63], [-0.0, 8.28, 51.63], [-0.71, 2.07, 50.13], [2.07, 3.45, 50.18], [0.7, 6.21, 50.13], [-2.07, 4.84, 50.18], [2.07, 6.21, 48.72], [2.07, 2.07, 48.74], [0.72, 6.21, 47.3], [-2.07, 4.86, 47.3], [-0.72, 2.07, 47.3], [2.07, 3.43, 47.3], [-0.0, 4.14, 45.86], [4.14, 4.14, 45.86], [2.08, 4.15, 44.25], [-0.02, 6.2, 44.25], [-2.09, 4.13, 44.25], [0.01, 2.08, 44.25], [2.07, 6.21, 42.65], [-2.07, 6.21, 42.64], [1.35, 4.14, 41.21], [-0.01, 1.35, 41.21], [-1.36, 4.14, 41.2], [0.0, 6.93, 41.2], [-0.0, 4.15, 39.77], [-0.0, 8.29, 39.77], [-1.35, 4.14, 38.33], [0.0, 6.94, 38.33], [1.35, 4.14, 38.34], [-0.0, 1.35, 38.34], [2.07, 6.21, 36.89], [2.07, 2.07, 36.89], [0.01, 2.08, 35.28], [-2.09, 4.13, 35.28], [-0.01, 6.2, 35.28], [2.08, 4.15, 35.28], [-0.0, 4.14, 33.68], [-0.0, 8.29, 33.68], [-0.72, 2.08, 32.22], [2.07, 3.46, 32.19], [0.69, 6.22, 32.18], [-2.08, 4.87, 32.22], [2.07, 6.18, 30.79], [-2.04, 6.22, 30.79], [0.64, 6.13, 29.4], [-2.0, 4.74, 29.45], [-0.6, 1.99, 29.45], [2.15, 3.5, 29.39], [0.02, 4.04, 27.93], [-4.04, 4.12, 27.93], [-2.04, 2.54, 27.18], [1.6, 2.04, 27.18]], "relaxed_positions_A": [[4.14, 4.15, 7.54], [-2.07, 6.22, 7.63], [4.14, 4.14, 9.57], [-2.07, 4.14, 9.58], [-0.0, 2.07, 9.58], [2.07, 2.07, 11.52], [-0.0, 0.0, 11.64], [2.07, 2.07, 14.14], [0.0, 0.0, 14.26], [2.07, 2.07, 16.21], [0.0, 2.07, 16.21], [-2.07, 4.14, 16.21], [4.14, 4.14, 18.16], [2.07, 2.07, 18.28], [0.02, 0.02, 20.79], [-2.08, 6.21, 20.9], [-0.0, 8.28, 22.87], [-2.07, 4.14, 22.86], [0.01, 2.07, 22.87], [-2.07, 6.21, 24.73], [4.1, 4.11, 24.95], [-0.0, 4.15, 7.54], [-2.07, 2.07, 7.63], [-0.0, 4.14, 9.57], [2.07, 4.14, 9.58], [-0.0, 6.22, 9.58], [2.07, 6.22, 11.52], [-0.0, 4.15, 11.64], [-2.07, 2.07, 14.14], [0.0, 4.14, 14.26], [-2.07, 2.07, 16.21], [0.0, 6.22, 16.21], [2.07, 4.14, 16.21], [0.0, 4.14, 18.16], [-2.07, 2.07, 18.28], [-0.02, 4.12, 20.79], [-2.06, 2.07, 20.9], [0.0, 4.15, 22.87], [2.07, 4.13, 22.81], [0.01, 6.21, 22.81], [-2.07, 2.07, 24.73], [0.03, 4.19, 24.94], [0.13, 2.07, 52.89], [-0.02, 6.21, 52.91], [0.0, 4.14, 51.59], [-0.0, 8.28, 51.59], [-0.7, 2.07, 50.09], [2.07, 3.45, 50.14], [0.7, 6.21, 50.09], [-2.07, 4.84, 50.14], [2.07, 6.21, 48.68], [2.07, 2.07, 48.7], [0.72, 6.21, 47.26], [-2.06, 4.86, 47.26], [-0.71, 2.07, 47.26], [2.07, 3.42, 47.26], [0.0, 4.14, 45.82], [4.15, 4.14, 45.82], [2.08, 4.15, 44.21], [-0.01, 6.2, 44.21], [-2.08, 4.13, 44.21], [0.01, 2.08, 44.21], [2.07, 6.21, 42.61], [-2.07, 6.21, 42.6], [1.35, 4.14, 41.17], [-0.0, 1.35, 41.17], [-1.36, 4.14, 41.16], [0.01, 6.93, 41.16], [0.0, 4.14, 39.73], [0.0, 8.29, 39.73], [-1.35, 4.14, 38.29], [0.01, 6.93, 38.29], [1.36, 4.14, 38.3], [-0.0, 1.35, 38.3], [2.08, 6.21, 36.85], [2.07, 2.07, 36.85], [0.01, 2.08, 35.25], [-2.08, 4.13, 35.24], [-0.01, 6.2, 35.25], [2.08, 4.15, 35.24], [0.0, 4.14, 33.64], [0.0, 8.28, 33.64], [-0.73, 2.07, 32.21], [2.07, 3.46, 32.17], [0.69, 6.22, 32.17], [-2.07, 4.88, 32.21], [2.07, 6.18, 30.76], [-2.04, 6.22, 30.76], [0.63, 6.14, 29.38], [-2.0, 4.74, 29.42], [-0.59, 2.0, 29.42], [2.15, 3.51, 29.38], [0.01, 4.04, 27.9], [-4.05, 4.13, 27.9], [-2.04, 2.52, 27.18], [1.63, 2.04, 27.18]], "largest_force_eV_per_A": 0.042}, "notes_on_the_results": {"warnings": ["In the slab of Ba₂PdF₆, the elements' potentials have shifted from the bulk's by amounts that differ by 0.26 eV, and their mean places its edges.", "Ba₂PdF₆'s bare levels, and so the dipole, are those of its partly filled plane, and may be far from a real surface's. So may the line-up, where the crystals hardly bond.", "The joined cell has rearranged, moving an atom of F in Ba₂PdF₆ by 2.3 Å, and another search could end elsewhere.", "Alone, the slab of Ba₂PdF₆ has rearranged, moving an atom of F by 2.3 Å, much as in the joined cell. Its bare levels are that slab's, and the work is measured against it."]}, "run_times": ["structure search with the learned potential PET-MAD and D3 (96 atoms): 220 s on 16 vCPUs (AMD EPYC).", "r²SCAN+rVV10 potentials and edges of a bulk crystal in our DFT code, 2 runs (7 to 18 atoms): 5 to 8 s each on 16 vCPUs (AMD EPYC).", "HSE06 band edges of a bulk crystal in our DFT code, 2 runs (7 to 18 atoms): 8 to 13 s each on 16 vCPUs (AMD EPYC, Intel Xeon).", "r²SCAN+rVV10 relaxation of a slab in our DFT code, 3 runs (42 to 96 atoms): 36 to 423 s each on 16 vCPUs (AMD EPYC, Intel Xeon).", "r²SCAN+rVV10 single point of a slab in our DFT code, 3 runs (42 to 96 atoms): 14 to 187 s each on 16 vCPUs (AMD EPYC, Intel Xeon)."]}